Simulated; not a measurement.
{"material": "P6₃mc BeO(10-10) on R-3m RbSmS₂(10-14)", "family": "junctions of semiconductors and insulators", "design": {"substrate": "RbSmS2", "film": "BeO", "fit": 1}, "method": "One abrupt interface between two stoichiometric slabs in vacuum, at 0 K, with the film strained to the substrate. Indices are on the axes of each space group's standard setting. Each crystal was relaxed beforehand in r²SCAN+rVV10 in VASP. The learned potential PET-MAD ranked its faces and endings, and with D3 chose the arrangement, and but for magnetic metals and some other magnets set the film's thinning and inner displacements and each slab's far face, which DFT holds as they are. r²SCAN+rVV10 in our DFT code (PAW, 480 eV, dipole correction) relaxed up to 6 Å on each side of the interface, and the same atoms of each slab alone, for up to three pairs of endings. The values are those of the pair with the highest work of separation less the cost of its two cuts, which is the potential's less what the bare slabs gain in DFT. Band edges are those of the unstrained bulk crystals in HSE06, plus any spin–orbit shift from r²SCAN in VASP, lined up by the atoms' potentials in each slab's middle, and followed to the interface along any field there.", "check_against_measurements": {"summary": "The valence offsets were compared with published measurements on 103 pairs, whatever face was measured, and the conduction offsets on 40, many of them derived from measured gaps. They were 0.91 and 0.93 eV off (root mean square). Half of the valence offsets were within 0.38 eV, but 19 missed by over 1 eV, and the worst by 3.9 eV. Sorted afterwards, those with a face that is said to be made neutral by a partly filled plane, or with a warning of a field, did no better than predicting no change, and those with a gap of over 6 eV were about 1.2 eV off. The work and the dipole are unchecked. About a fifth of the library was added after this comparison: most of its magnets, ordered alloys and semimetals, every crystal of over 24 atoms, and those with Pr, Nd or a noble gas.", "properties": {"valence offset": {"bar": "missed, with a mean error in a change of 0.92 eV, against a bar of 0.35 and 1.76 for predicting no change", "least_change_taken_as_resolved": "0.95 eV"}, "conduction offset": {"bar": "missed, with a mean error in a change of 0.70 eV, against a bar of 0.35 and 1.42 for predicting no change", "least_change_taken_as_resolved": "0.95 eV"}}}, "known_limit": "Where our DFT code holds a lanthanide's 4f shell in the core, it uses pslibrary's PAW files with an added f projector. That projector was set by agreement with VASP, so a repeat in VASP isn't wholly independent.", "warnings": ["The 4f electrons of Sm are held in the core, as for a trivalent atom, by pslibrary's PAW files with an added f projector that was set by agreement with VASP.", "Nothing tests how far the two crystals would react in time, or whether this interface could be grown. Other faces, endings or oxygen contents can give very different values."], "substrate": {"formula": "RbSmS2", "space_group": "R-3m", "lattice_lengths_A": [4.138, 4.138, 22.897], "face": "(10-14)", "cells_in_the_ending": 1, "outer_planes_before_relaxing": "RbSmS, S at 0.4 Å", "on_the_relaxed_bare_face": "each element's outermost atom lies at a depth of 0.0 Å for Rb, 0.0 Å for S and 0.4 Å for Sm", "hse06_gap_eV": 3.09, "r2scan_rvv10_gap_without_spin_orbit_coupling_eV": 2.55, "spin_orbit_coupling_included": true, "bare_ionisation_energy_eV": 5.2, "bare_electron_affinity_eV": 2.11}, "film": {"formula": "BeO", "space_group": "P6_3mc", "lattice_lengths_A": [2.689, 2.689, 4.366], "face": "(10-10)", "cells_in_the_ending": 1, "outer_planes_before_relaxing": "BeO, BeO at 0.8 Å, BeO at 2.3 Å", "on_the_relaxed_bare_face": "each element's outermost atom lies at a depth of 0.0 Å for O and 0.2 Å for Be", "note": "The lattice lengths are the unstrained crystal's, and the bare levels the strained film's.", "hse06_gap_eV": 9.59, "r2scan_rvv10_gap_without_spin_orbit_coupling_eV": 8.51, "spin_orbit_coupling_included": false, "bare_ionisation_energy_eV": 8.53, "bare_electron_affinity_eV": -1.06}, "fit": "6 cells of BeO(10-10) on 2 of RbSmS₂(10-14), with [1-210] along [1-210], in 74.5 Å² and 216 atoms; the film is strained by +3.1% and +2.6% in the plane and −1.2% along its normal", "values": {"valence_offset_eV": -2.44, "conduction_offset_eV": 4.07, "work_of_separation_J_per_m2": 1.01, "shortest_distance_across_A": 2.28, "interface_dipole_eV": 0.9, "alignment": "straddling (type I), with the lower conduction edge in RbSmS₂ and the higher valence edge in RbSmS₂"}, "standard_errors": {}, "definitions": {"valence_offset_eV": "The film's valence edge less the substrate's.", "conduction_offset_eV": "The film's conduction edge less the substrate's.", "work_of_separation_J_per_m2": "The energy to part the interface into two relaxed slabs, with the film still strained.", "shortest_distance_across_A": "The shortest distance between an atom of the substrate and one of the film.", "interface_dipole_eV": "How far joining raises the film's levels against the substrate's, from where a common vacuum level puts them."}, "search": ["the learned potential PET-MAD, with D3's dispersion, relaxed 32 placings, and has a work of separation of 1.12 J/m² for this one", "RbSmS₂ ends, before relaxing and in one cell of its face, in RbSmS, S at 0.4 Å", "BeO ends, before relaxing and in one cell of its face, in BeO, BeO at 0.8 Å, BeO at 2.3 Å", "the potential has no spin, and was given Y in place of Sm"], "other_endings": [], "bonding": "shortest distance across 2.28 Å (Be–S, the film's atom first); contacts within 1.17 times their covalent radii and 0.7 Å of both atoms' shortest: Be–S 2.7 per nm² at 2.28 Å, O–Sm 4.0 per nm² at 2.40–2.58 Å, O–Rb 4.0 per nm² at 2.66–2.86 Å, Be–Sm 4.0 per nm² at 2.91–3.25 Å, Be–Rb 1.3 per nm² at 3.09 Å", "structure": {"cell_A": [[8.277, 0.0, 0.0], [0.0, 9.005, 0.0], [0.0, 0.0, 46.08]], "symbols": "S Rb Sm S S Rb Sm S S Rb Sm S S Rb Sm S S Rb Sm S S Rb Sm S S Rb Sm S S Rb Sm S S Rb Sm S S Rb Sm S S Rb Sm S S Rb Sm S Be O Be O Be O Be O Be O Be O Be O Be O Be O Be O Be O Be O Be O Be O Be O Be O Be O Be O Be O Be O Be O Be O Be O Be O Be O Be O Be O Be O Be O Be O Be O Be O Be O Be O Be O Be O Be O Be O Be O Be O Be O Be O Be O Be O Be O Be O Be O Be O Be O Be O Be O Be O Be O Be O Be O Be O Be O Be O Be O Be O Be O Be O Be O Be O Be O Be O Be O Be O Be O Be O Be O Be O Be O Be O Be O Be O Be O Be O Be O Be O Be O Be O Be O Be O", "substrate_atoms": 48, "positions_from_the_learned_potential_A": [[0.0, 2.27, 7.14], [2.07, 8.54, 7.12], [2.07, 3.98, 7.56], [4.14, 5.89, 7.55], [2.07, 4.09, 10.18], [0.0, 1.41, 10.29], [8.28, 5.98, 10.3], [2.07, 7.82, 10.52], [0.0, 5.89, 13.07], [2.07, 3.3, 13.28], [2.07, 7.8, 13.28], [4.14, 0.71, 13.49], [2.07, 7.79, 16.11], [0.0, 5.2, 16.32], [0.0, 0.7, 16.32], [2.07, 2.61, 16.53], [8.28, 0.67, 19.01], [2.1, 7.0, 19.28], [2.09, 2.53, 19.32], [4.14, 4.35, 19.6], [2.07, 2.43, 22.09], [0.01, 8.86, 22.06], [8.27, 4.39, 22.23], [2.11, 6.22, 22.38], [4.14, 2.27, 7.14], [6.21, 8.54, 7.12], [6.21, 3.98, 7.56], [0.0, 5.89, 7.55], [6.21, 4.09, 10.18], [4.14, 1.41, 10.29], [4.14, 5.98, 10.3], [6.21, 7.82, 10.52], [4.14, 5.89, 13.07], [6.21, 3.3, 13.28], [6.21, 7.8, 13.28], [8.28, 0.71, 13.49], [6.21, 7.79, 16.11], [4.14, 5.2, 16.32], [4.14, 0.7, 16.32], [6.21, 2.61, 16.53], [4.14, 0.66, 19.02], [6.18, 7.0, 19.29], [6.18, 2.53, 19.32], [8.27, 4.36, 19.51], [6.2, 2.43, 22.09], [4.13, 8.87, 22.15], [4.14, 4.35, 22.47], [6.16, 6.23, 22.39], [1.36, 0.21, 38.77], [1.36, 1.71, 38.96], [8.26, 2.29, 38.38], [8.26, 4.0, 38.34], [8.26, 0.08, 36.71], [8.26, 1.75, 36.72], [1.36, 2.3, 36.0], [1.36, 4.0, 36.01], [1.36, 0.06, 34.46], [1.36, 1.76, 34.44], [8.26, 2.32, 33.69], [8.26, 4.01, 33.7], [8.26, 0.06, 32.15], [8.26, 1.76, 32.14], [1.36, 2.32, 31.39], [1.36, 4.01, 31.4], [1.36, 0.06, 29.85], [1.36, 1.76, 29.84], [8.26, 2.32, 29.09], [8.26, 4.01, 29.1], [8.26, 0.05, 27.56], [8.26, 1.76, 27.53], [6.86, 2.32, 26.83], [6.88, 4.0, 26.79], [1.38, 0.01, 25.23], [1.36, 1.77, 25.21], [8.26, 2.43, 24.8], [8.26, 3.97, 24.49], [1.36, 4.71, 38.77], [1.36, 6.21, 38.96], [8.26, 6.79, 38.38], [8.26, 8.51, 38.34], [8.26, 4.58, 36.71], [8.26, 6.25, 36.72], [1.36, 6.8, 36.0], [1.36, 8.51, 36.01], [1.36, 4.57, 34.46], [1.36, 6.26, 34.44], [8.26, 6.82, 33.69], [8.26, 8.51, 33.7], [8.26, 4.57, 32.15], [8.26, 6.26, 32.14], [1.36, 6.82, 31.39], [1.36, 8.51, 31.4], [1.36, 4.57, 29.85], [1.36, 6.26, 29.84], [8.26, 6.82, 29.09], [8.26, 8.51, 29.1], [8.26, 4.57, 27.56], [8.26, 6.26, 27.55], [6.86, 6.83, 26.85], [6.87, 8.51, 26.84], [1.41, 4.58, 25.23], [1.35, 6.24, 25.27], [8.26, 6.94, 24.86], [8.26, 8.45, 24.65], [4.12, 0.21, 38.77], [4.12, 1.71, 38.96], [2.74, 2.29, 38.38], [2.74, 4.0, 38.34], [2.74, 0.08, 36.71], [2.74, 1.75, 36.72], [4.12, 2.3, 36.0], [4.12, 4.0, 36.01], [4.12, 0.06, 34.46], [4.12, 1.76, 34.44], [2.74, 2.32, 33.69], [2.74, 4.01, 33.7], [2.74, 0.06, 32.15], [2.74, 1.76, 32.14], [4.12, 2.32, 31.39], [4.12, 4.01, 31.4], [4.12, 0.06, 29.85], [4.12, 1.76, 29.84], [2.74, 2.32, 29.09], [2.74, 4.01, 29.1], [2.75, 0.05, 27.56], [2.75, 1.76, 27.52], [1.38, 2.32, 26.83], [1.36, 4.0, 26.79], [4.12, 9.0, 25.22], [4.12, 1.75, 25.12], [2.71, 2.41, 24.57], [2.8, 3.99, 24.55], [4.12, 4.71, 38.77], [4.12, 6.21, 38.96], [2.74, 6.79, 38.38], [2.74, 8.51, 38.34], [2.74, 4.58, 36.71], [2.74, 6.25, 36.72], [4.12, 6.8, 36.0], [4.12, 8.51, 36.01], [4.12, 4.57, 34.46], [4.12, 6.26, 34.44], [2.74, 6.82, 33.69], [2.74, 8.51, 33.7], [2.74, 4.57, 32.15], [2.74, 6.26, 32.14], [4.12, 6.82, 31.39], [4.12, 8.51, 31.4], [4.12, 4.57, 29.85], [4.12, 6.26, 29.84], [2.74, 6.82, 29.09], [2.74, 8.51, 29.1], [2.74, 4.56, 27.57], [2.75, 6.25, 27.53], [1.38, 6.83, 26.85], [1.37, 8.51, 26.84], [4.12, 4.58, 25.32], [4.12, 6.25, 25.15], [2.68, 6.89, 24.49], [2.73, 8.47, 24.57], [6.88, 0.21, 38.77], [6.88, 1.71, 38.96], [5.5, 2.29, 38.38], [5.5, 4.0, 38.34], [5.5, 0.08, 36.71], [5.5, 1.75, 36.72], [6.88, 2.3, 36.0], [6.88, 4.0, 36.01], [6.88, 0.06, 34.46], [6.88, 1.76, 34.44], [5.5, 2.32, 33.69], [5.5, 4.01, 33.7], [5.5, 0.06, 32.15], [5.5, 1.76, 32.14], [6.88, 2.32, 31.39], [6.88, 4.01, 31.4], [6.88, 0.06, 29.85], [6.88, 1.76, 29.84], [5.5, 2.32, 29.09], [5.5, 4.01, 29.1], [5.49, 0.05, 27.56], [5.49, 1.76, 27.52], [4.12, 2.32, 26.79], [4.12, 4.0, 26.84], [6.85, 0.01, 25.23], [6.88, 1.77, 25.21], [5.53, 2.41, 24.58], [5.44, 3.99, 24.55], [6.88, 4.71, 38.77], [6.88, 6.21, 38.96], [5.5, 6.79, 38.38], [5.5, 8.51, 38.34], [5.5, 4.58, 36.71], [5.5, 6.25, 36.72], [6.88, 6.8, 36.0], [6.88, 8.51, 36.01], [6.88, 4.57, 34.46], [6.88, 6.26, 34.44], [5.5, 6.82, 33.69], [5.5, 8.51, 33.7], [5.5, 4.57, 32.15], [5.5, 6.26, 32.14], [6.88, 6.82, 31.39], [6.88, 8.51, 31.4], [6.88, 4.57, 29.85], [6.88, 6.26, 29.84], [5.5, 6.82, 29.09], [5.5, 8.51, 29.1], [5.5, 4.56, 27.57], [5.49, 6.25, 27.53], [4.12, 6.84, 26.76], [4.12, 8.51, 26.81], [6.83, 4.58, 25.23], [6.89, 6.24, 25.28], [5.57, 6.89, 24.49], [5.51, 8.47, 24.57]], "relaxed_positions_A": [[0.0, 2.27, 7.14], [2.07, 8.54, 7.12], [2.07, 3.98, 7.56], [4.14, 5.89, 7.55], [2.07, 4.09, 10.18], [0.0, 1.41, 10.29], [8.28, 5.98, 10.3], [2.07, 7.82, 10.52], [0.0, 5.89, 13.07], [2.07, 3.3, 13.28], [2.07, 7.8, 13.28], [4.14, 0.71, 13.49], [2.07, 7.79, 16.11], [0.0, 5.2, 16.32], [0.0, 0.7, 16.32], [2.07, 2.61, 16.53], [8.27, 0.66, 19.09], [2.09, 7.05, 19.33], [2.09, 2.55, 19.36], [4.13, 4.43, 19.66], [2.06, 2.46, 22.23], [-0.01, 8.92, 22.17], [8.27, 4.47, 22.3], [2.1, 6.34, 22.52], [4.14, 2.27, 7.14], [6.21, 8.54, 7.12], [6.21, 3.98, 7.56], [0.0, 5.89, 7.55], [6.21, 4.09, 10.18], [4.14, 1.41, 10.29], [4.14, 5.98, 10.3], [6.21, 7.82, 10.52], [4.14, 5.89, 13.07], [6.21, 3.3, 13.28], [6.21, 7.8, 13.28], [8.28, 0.71, 13.49], [6.21, 7.79, 16.11], [4.14, 5.2, 16.32], [4.14, 0.7, 16.32], [6.21, 2.61, 16.53], [4.14, 0.65, 19.11], [6.18, 7.05, 19.33], [6.18, 2.55, 19.36], [8.27, 4.44, 19.55], [6.2, 2.46, 22.23], [4.13, 8.93, 22.28], [4.13, 4.42, 22.56], [6.16, 6.34, 22.53], [1.37, 0.25, 38.94], [1.36, 1.76, 39.13], [8.26, 2.33, 38.54], [8.26, 4.05, 38.51], [8.26, 0.12, 36.88], [8.26, 1.8, 36.89], [1.37, 2.35, 36.17], [1.37, 4.05, 36.18], [1.37, 0.11, 34.62], [1.37, 1.8, 34.61], [8.26, 2.36, 33.86], [8.26, 4.05, 33.87], [8.26, 0.11, 32.32], [8.26, 1.8, 32.31], [1.37, 2.36, 31.56], [1.37, 4.05, 31.57], [1.37, 0.11, 30.02], [1.37, 1.8, 30.01], [8.26, 2.36, 29.26], [8.26, 4.05, 29.27], [8.26, 0.1, 27.72], [8.26, 1.81, 27.7], [6.87, 2.37, 26.98], [6.89, 4.05, 26.96], [1.39, 0.07, 25.38], [1.36, 1.82, 25.38], [8.26, 2.48, 24.93], [8.26, 4.02, 24.66], [1.37, 4.76, 38.94], [1.36, 6.26, 39.13], [8.26, 6.84, 38.54], [8.26, 8.56, 38.51], [8.26, 4.63, 36.88], [8.26, 6.3, 36.89], [1.37, 6.85, 36.17], [1.37, 8.55, 36.18], [1.37, 4.62, 34.62], [1.37, 6.31, 34.61], [8.26, 6.87, 33.86], [8.26, 8.56, 33.87], [8.26, 4.62, 32.32], [8.26, 6.31, 32.31], [1.37, 6.87, 31.56], [1.37, 8.56, 31.57], [1.37, 4.62, 30.02], [1.37, 6.31, 30.01], [8.26, 6.87, 29.26], [8.26, 8.56, 29.27], [8.26, 4.61, 27.71], [8.26, 6.31, 27.72], [6.87, 6.87, 27.0], [6.88, 8.56, 27.0], [1.41, 4.62, 25.38], [1.35, 6.29, 25.44], [8.26, 6.99, 24.98], [8.26, 8.5, 24.8], [4.13, 0.25, 38.94], [4.12, 1.76, 39.13], [2.74, 2.33, 38.54], [2.75, 4.05, 38.51], [2.75, 0.12, 36.88], [2.75, 1.8, 36.89], [4.13, 2.35, 36.17], [4.13, 4.05, 36.18], [4.13, 0.11, 34.62], [4.13, 1.8, 34.61], [2.75, 2.36, 33.86], [2.75, 4.05, 33.87], [2.75, 0.11, 32.32], [2.75, 1.8, 32.31], [4.13, 2.36, 31.56], [4.13, 4.05, 31.57], [4.13, 0.11, 30.02], [4.13, 1.8, 30.01], [2.75, 2.36, 29.26], [2.75, 4.05, 29.27], [2.75, 0.09, 27.71], [2.76, 1.81, 27.69], [1.38, 2.37, 26.98], [1.37, 4.05, 26.96], [4.13, 9.06, 25.37], [4.13, 1.81, 25.29], [2.71, 2.46, 24.73], [2.8, 4.04, 24.73], [4.13, 4.76, 38.94], [4.12, 6.26, 39.13], [2.74, 6.84, 38.54], [2.75, 8.56, 38.51], [2.75, 4.63, 36.88], [2.75, 6.3, 36.89], [4.13, 6.85, 36.17], [4.13, 8.55, 36.18], [4.13, 4.62, 34.62], [4.13, 6.31, 34.61], [2.75, 6.87, 33.86], [2.75, 8.56, 33.87], [2.75, 4.62, 32.32], [2.75, 6.31, 32.31], [4.13, 6.87, 31.56], [4.13, 8.56, 31.57], [4.13, 4.62, 30.02], [4.13, 6.31, 30.01], [2.75, 6.87, 29.26], [2.75, 8.56, 29.27], [2.75, 4.61, 27.72], [2.76, 6.3, 27.7], [1.39, 6.87, 27.0], [1.37, 8.56, 27.0], [4.13, 4.62, 25.46], [4.13, 6.3, 25.31], [2.68, 6.95, 24.64], [2.74, 8.52, 24.74], [6.88, 0.25, 38.94], [6.88, 1.76, 39.13], [5.5, 2.33, 38.54], [5.51, 4.05, 38.51], [5.5, 0.12, 36.88], [5.5, 1.8, 36.89], [6.88, 2.35, 36.17], [6.88, 4.05, 36.18], [6.88, 0.11, 34.62], [6.88, 1.8, 34.61], [5.51, 2.36, 33.86], [5.51, 4.05, 33.87], [5.51, 0.11, 32.32], [5.51, 1.8, 32.31], [6.88, 2.36, 31.56], [6.89, 4.05, 31.57], [6.88, 0.11, 30.02], [6.88, 1.8, 30.01], [5.51, 2.36, 29.26], [5.51, 4.05, 29.27], [5.5, 0.09, 27.71], [5.5, 1.81, 27.69], [4.13, 2.36, 26.94], [4.13, 4.05, 27.0], [6.86, 0.07, 25.38], [6.89, 1.82, 25.38], [5.54, 2.46, 24.73], [5.46, 4.04, 24.73], [6.88, 4.76, 38.94], [6.88, 6.26, 39.13], [5.5, 6.84, 38.54], [5.51, 8.56, 38.51], [5.5, 4.63, 36.88], [5.5, 6.3, 36.89], [6.88, 6.85, 36.17], [6.88, 8.55, 36.18], [6.88, 4.62, 34.62], [6.88, 6.31, 34.61], [5.51, 6.87, 33.86], [5.51, 8.56, 33.87], [5.51, 4.62, 32.32], [5.51, 6.31, 32.31], [6.88, 6.87, 31.56], [6.89, 8.56, 31.57], [6.88, 4.62, 30.02], [6.88, 6.31, 30.01], [5.51, 6.87, 29.26], [5.51, 8.56, 29.27], [5.51, 4.61, 27.72], [5.49, 6.3, 27.7], [4.13, 6.88, 26.91], [4.13, 8.56, 26.98], [6.85, 4.62, 25.38], [6.9, 6.29, 25.44], [5.57, 6.95, 24.64], [5.51, 8.52, 24.74]], "largest_force_eV_per_A": 0.065}, "run_times": ["structure search with the learned potential PET-MAD and D3 (216 atoms): 784 s on 16 vCPUs (AMD EPYC).", "r²SCAN+rVV10 potentials and edges of a bulk crystal in our DFT code, 2 runs (4 atoms): 3 to 11 s each on 16 vCPUs (AMD EPYC).", "HSE06 band edges of a bulk crystal in our DFT code (4 atoms): 29 s on 16 vCPUs (AMD EPYC).", "HSE06 band edges of a bulk crystal in our DFT code (4 atoms): 4 s on 16 vCPUs (AMD EPYC).", "r²SCAN+rVV10 relaxation of a slab in our DFT code, 3 runs (48 to 216 atoms): 46 to 529 s each on 16 vCPUs (AMD EPYC, Intel Xeon).", "r²SCAN+rVV10 single point of a slab in our DFT code, 3 runs (48 to 216 atoms): 61 to 504 s each on 16 vCPUs (AMD EPYC, Intel Xeon)."]}